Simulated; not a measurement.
{"series": "Ordered monolayers: R = 11-hydroxyundecyl; bare Rh(111); 4.02 molecules per nm²", "what_changes": "the head", "about": "These values are gathered from the members' own records, and the series may have further members that aren't given here. A pair of members is compared in the methods that have both. The methods disagree on it if two put it in opposite orders, each by more than any stated margin, and it's otherwise too close to tell if one is within that margin. Signs are counted likewise. A percentage is null where the mean size is within the margin. Agreement between methods doesn't show that they're right.", "quantities": [{"quantity": "the energy of the equation, per molecule, in eV", "methods_and_checks": ["Plane-wave PAW DFT in VASP 6.6.1, at 0 K with no vibrations. rev-vdW-DF2 relaxed the structures, and r²SCAN+rVV10, optB88-vdW and BEEF-vdW are single points on those. These calculations missed our marks against measured monolayers, as their changes of work function are off by 69 to 87%, mostly too negative, and their energies are unchecked. A second, harder search of 55 random layers found a packing over 0.1 eV lower for 3 of them, by up to 0.3 eV (16%). It moved their changes of work function, which depend strongly on the packing, by about 0.14 eV (12%) on average, and by up to 1.6 eV."], "members": [{"member": "R–COOH → RCOO* + ½ H₂", "rev-vdW-DF2": -1.79, "r²SCAN+rVV10": -2.01, "optB88-vdW": -2.28, "BEEF-vdW": -1.36}, {"member": "R–PO(OH)₂ → RPO₃H* + ½ H₂", "rev-vdW-DF2": -2.42, "r²SCAN+rVV10": -2.74, "optB88-vdW": -2.94, "BEEF-vdW": -1.72}, {"member": "R–SH → RS* + ½ H₂", "rev-vdW-DF2": -2.96, "r²SCAN+rVV10": -3.19, "optB88-vdW": -3.3, "BEEF-vdW": -2.31}], "agreement": {"margin": 0.1, "all methods": {"on_each_member's_sign": {"agree": 3, "disagree": 0}, "on_each_pair's_order": {"agree": 3, "disagree": 0}}, "r²SCAN+rVV10 against rev-vdW-DF2": {"on_each_member's_sign": {"agree": 3, "disagree": 0}, "on_each_pair's_order": {"agree": 3, "disagree": 0}, "mean_difference": -0.257, "mean_absolute_difference_as_percent_of_the_mean_size": 10.7, "mean_absolute_difference_in_changes_between_members_as_percent_of_their_mean_size": 8.5}, "optB88-vdW against rev-vdW-DF2": {"on_each_member's_sign": {"agree": 3, "disagree": 0}, "on_each_pair's_order": {"agree": 3, "disagree": 0}, "mean_difference": -0.45, "mean_absolute_difference_as_percent_of_the_mean_size": 18.8, "mean_absolute_difference_in_changes_between_members_as_percent_of_their_mean_size": 15.4}, "BEEF-vdW against rev-vdW-DF2": {"on_each_member's_sign": {"agree": 3, "disagree": 0}, "on_each_pair's_order": {"agree": 3, "disagree": 0}, "mean_difference": 0.593, "mean_absolute_difference_as_percent_of_the_mean_size": 24.8, "mean_absolute_difference_in_changes_between_members_as_percent_of_their_mean_size": 23.1}}}, {"quantity": "the change of work function, in eV", "methods_and_checks": ["Plane-wave PAW DFT in VASP 6.6.1, at 0 K with no vibrations. rev-vdW-DF2 relaxed the structures, and r²SCAN+rVV10, optB88-vdW and BEEF-vdW are single points on those. These calculations missed our marks against measured monolayers, as their changes of work function are off by 69 to 87%, mostly too negative, and their energies are unchecked. A second, harder search of 55 random layers found a packing over 0.1 eV lower for 3 of them, by up to 0.3 eV (16%). It moved their changes of work function, which depend strongly on the packing, by about 0.14 eV (12%) on average, and by up to 1.6 eV."], "members": [{"member": "R–COOH → RCOO* + ½ H₂", "rev-vdW-DF2": -1.93, "r²SCAN+rVV10": -1.88, "optB88-vdW": -1.89, "BEEF-vdW": -1.72}, {"member": "R–PO(OH)₂ → RPO₃H* + ½ H₂", "rev-vdW-DF2": -1.63, "r²SCAN+rVV10": -1.56, "optB88-vdW": -1.6, "BEEF-vdW": -1.43}, {"member": "R–SH → RS* + ½ H₂", "rev-vdW-DF2": -2.13, "r²SCAN+rVV10": -2.08, "optB88-vdW": -2.09, "BEEF-vdW": -1.95}], "agreement": {"margin": 0.3, "all methods": {"on_each_member's_sign": {"agree": 3, "disagree": 0}, "on_each_pair's_order": {"agree": 1, "disagree": 0, "too_close_to_tell": 2}}, "r²SCAN+rVV10 against rev-vdW-DF2": {"on_each_member's_sign": {"agree": 3, "disagree": 0}, "on_each_pair's_order": {"agree": 1, "disagree": 0, "too_close_to_tell": 2}, "mean_difference": 0.0567, "mean_absolute_difference_as_percent_of_the_mean_size": 3.0, "mean_absolute_difference_in_changes_between_members_as_percent_of_their_mean_size": 4.0}, "optB88-vdW against rev-vdW-DF2": {"on_each_member's_sign": {"agree": 3, "disagree": 0}, "on_each_pair's_order": {"agree": 1, "disagree": 0, "too_close_to_tell": 2}, "mean_difference": 0.0367, "mean_absolute_difference_as_percent_of_the_mean_size": 1.9, "mean_absolute_difference_in_changes_between_members_as_percent_of_their_mean_size": 2.0}, "BEEF-vdW against rev-vdW-DF2": {"on_each_member's_sign": {"agree": 3, "disagree": 0}, "on_each_pair's_order": {"agree": 1, "disagree": 0, "too_close_to_tell": 2}, "mean_difference": 0.197, "mean_absolute_difference_as_percent_of_the_mean_size": 10.4, "mean_absolute_difference_in_changes_between_members_as_percent_of_their_mean_size": 6.0}}}]}